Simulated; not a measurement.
{"formula": "Li7N2At", "space_group": "R3m", "property": "Bader charges", "method": {"name": "r²SCAN, with Bader's analysis of the density", "program": "our DFT code", "known_error": "In our tests on over 100 crystals, our DFT code's and VASP's mean charges of an element differed by 0.01 e in the median, and by about 0.3 e at most, in perchlorates, where our DFT code's match a calculation with all the electrons."}, "notes": ["A Bader charge is not an oxidation state: in a salt it's usually smaller, and in an alloy it also counts how the atoms share the space.", "Our own script averages the atoms' charges, and gives any maximum of the density on a bond between two like atoms of a non-metal or metalloid to those atoms.", "The values leave out spin–orbit coupling.", "The remaining notes are on the crystal's structure and ground state.", "Nearly all the compounds of At from which the hull is built are copies of like elements' compounds, so a missing competing phase is likelier than usual.", "Spin–orbit coupling, left out unless a result names it, is strong in At. In our r²SCAN tests it raised four astatides' formation energies by 0.2 eV per At atom, lowered KAtF₄'s by as much, and narrowed the astatides' gaps by up to 0.9 eV.", "The gap in r²SCAN is typically 20 to 30% too narrow, by our tests."], "values": {"mean_charges_e": {"Li": 0.86, "N": -2.49, "At": -1.01}, "mean_basin_volumes_Å3": {"Li": 3.6, "N": 29.1, "At": 56.9}}, "structure": {"cell": {"a": 7.337, "c": 18.078}, "sites": [["Li", "3a", 0, 0, 0], ["Li", "3a", 0, 0, 0.1137], ["Li", "9b", 0.1154, 0.8846, 0.4113], ["Li", "9b", 0.1406, 0.8594, 0.1758], ["Li", "9b", 0.1733, 0.8267, 0.7247], ["Li", "9b", 0.2128, 0.7872, 0.9611], ["N", "3a", 0, 0, 0.2257], ["N", "9b", 0.1538, 0.8462, 0.0628], ["At", "3a", 0, 0, 0.6015], ["At", "3a", 0, 0, 0.8416]], "relaxed_in": "r²SCAN", "starting_structure": "a guess, made by putting other elements into another crystal's structure, with its cell estimated from like compounds, by learned potentials and a fit to DFT's volumes"}, "ground_state": {"method": "r²SCAN", "program": "our DFT code", "energy_above_hull_meV_per_atom": 0, "magnetic_order": "none"}, "notes_on_the_results": {"notes": ["The remaining notes are on the crystal's structure and ground state.", "The crystal's relaxation began in space group Cm with 20 atoms in the primitive cell, and ended within 0.03 Å of the higher symmetry of space group R3m."]}, "run_times": {"this_property": ["Our DFT code, r²SCAN single point with Bader charges (20 atoms, 5×5×5 k-mesh): 9 s on 16 vCPUs (Intel Xeon)."]}}